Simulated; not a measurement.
{"property": "segregation of a dopant, solute or vacancy to a planar fault", "host": "Si", "host_structure": "diamond-cubic", "fault": "coherent twin boundary on (1 1 1)", "guest": "As on a site of Si, neutral, with its carrier, as in a heavily doped crystal", "series": ["Guests on sites of Si at the coherent twin boundary on (1 1 1) in diamond-cubic Si"], "definition": "A segregation energy is that of the cell with the guest at a site, less that with it at the reference, 8.2 Å from the fault's middle. A negative one means that the fault binds the guest. The record is for this charge alone, which needn't be the stable one. The dopant's carrier stays in the cell, at 1.7×10²⁰ per cm³, so a shallow one stands for a heavily doped crystal, and not for a lone neutral dopant.", "method": "r²SCAN in VASP 6.6.1, with plane waves and PAW, in a fixed periodic cell of 288 sites, in which the faults lie 19 Å apart and the guest 13.3 Å from its images. The learned potential PET-MAD, which knows no charge, relaxed 24 starts, with the guest or its neighbours pushed off each site. r²SCAN relaxed every atom, from each ideal site, shaken and without symmetry. It took the PAW files Si and As, and our own optimiser moved the atoms. Any Bader charges are critic2's, on VASP's grid, and any moments are within the PAW spheres. The plane waves had a cutoff of 350 eV, with Gaussian smearing of 0.05 eV, and energies are taken to zero width. It was relaxed on 3×3×1 k-points, and its energy is on 5×5×1. Each final structure was run with and without spin, on the coarser mesh, unless it had closed shells and a gap of over 0.4 eV, and the lower state kept. HSE06 and PBEsol repeated the main sites as single points on r²SCAN's structures, at 350 and 350 eV. The structures were scaled by 0.999 for PBEsol, which brings the pure host to that functional's own volume. HSE06 began from r²SCAN's spin, at the one k-point (¼, ¼, ¼) and with a coarser grid for the orbitals, and its energies add r²SCAN's change from those to its own mesh and grid. There is no spin–orbit coupling, and no vibration or temperature. Neighbours are listed out to 2.87 Å, or to 1.22 times the nearest one's distance if that is more. The clean fault's and the perfect crystal's values are from smaller cells, with their own meshes and cutoffs.", "known_errors": "No segregation energy has been checked against a measurement. Wider or longer cells moved ten guests' energies by 0.003 eV (3%) on average, and at most by 0.019. A search with about three times the starts, and harder shakes, changed one of 32 cases drawn at random by over 0.01 eV: an interstitial H, by 0.08. None of those guests had a lone pair. Any checks and tests that are quoted were made in another program, our DFT code, on like cells. On 33 cases in semiconductors, the two programs' segregation energies differed on average by 0.005 eV (2%) in r²SCAN and 0.004 (2%) in HSE06, and at most by 0.04 of 1.5 eV.", "doubts": ["Some of these results are doubtful; see the notes after them."], "segregation_energy_on_the_site_nearest_the_fault's_middle_eV": {"r2SCAN": -0.017, "HSE06": -0.015, "PBEsol": -0.019}, "agreement": "The methods agree on the sign. They span 0.004, or 24% of their mean size.", "lowest_site_near_the_fault": {"height_ang": -1.97, "segregation_energy_eV": {"r2SCAN": -0.026, "HSE06": -0.026, "PBEsol": -0.02}}, "sites": [{"height_ang": -1.19, "segregation_energy_eV": {"r2SCAN": -0.017, "HSE06": -0.015, "PBEsol": -0.019}, "r2SCAN": {"without_the_guest": {"stacking": "hexagonal", "neighbours_ang": "3 Si at 2.356, 1 Si at 2.374"}, "neighbours_ang": "3 Si at 2.425, 1 Si at 2.439", "move_off_the_site_ang": 0.0, "bader_charge_e": -1.1, "segregation_on_the_coarser_mesh_eV": -0.03}}, {"height_ang": -1.97, "segregation_energy_eV": {"r2SCAN": -0.026, "HSE06": -0.026, "PBEsol": -0.02}, "r2SCAN": {"without_the_guest": {"stacking": "cubic", "neighbours_ang": "4 Si at 2.356"}, "neighbours_ang": "1 Si at 2.423, 3 Si at 2.428", "move_off_the_site_ang": 0.0, "bader_charge_e": -1.1, "segregation_on_the_coarser_mesh_eV": -0.028}}, {"height_ang": -4.33, "segregation_energy_eV": {"r2SCAN": 0.017}, "r2SCAN": {"without_the_guest": {"stacking": "cubic", "neighbours_ang": "4 Si at 2.355"}, "neighbours_ang": "1 Si at 2.419, 3 Si at 2.424", "move_off_the_site_ang": 0.0, "bader_charge_e": -1.1, "segregation_on_the_coarser_mesh_eV": 0.009}}, {"height_ang": -5.11, "segregation_energy_eV": {"r2SCAN": 0.005}, "r2SCAN": {"without_the_guest": {"stacking": "cubic", "neighbours_ang": "4 Si at 2.355"}, "neighbours_ang": "4 Si at 2.424", "move_off_the_site_ang": 0.0, "bader_charge_e": -1.1, "segregation_on_the_coarser_mesh_eV": -0.001}}, {"height_ang": -7.47, "segregation_energy_eV": {"r2SCAN": 0.003}, "r2SCAN": {"without_the_guest": {"stacking": "cubic", "neighbours_ang": "4 Si at 2.355"}, "neighbours_ang": "4 Si at 2.425", "move_off_the_site_ang": 0.0, "bader_charge_e": -1.1, "segregation_on_the_coarser_mesh_eV": 0.0}}, {"height_ang": 8.25, "role": "the reference", "stands_at_eV": 0.0, "r2SCAN": {"without_the_guest": {"stacking": "cubic", "neighbours_ang": "4 Si at 2.355"}, "neighbours_ang": "4 Si at 2.425", "move_off_the_site_ang": 0.0, "bader_charge_e": -1.1}}], "relaxation_volume_at_the_reference_from_the_cell's_pressure_r2SCAN_ang3": 0.1, "clean_fault_r2SCAN": {"energy_mJ_per_m2": 19.0, "expansion_along_the_normal_ang": 0.017, "volume_for_each_site_ang3": 20.14}, "perfect_crystal_r2SCAN": {"space_group": "Fd-3m (227)", "unstrained_cell_to_which_the_indices_refer": {"a_ang": 5.44, "b_ang": 5.44, "c_ang": 5.44, "alpha": 90.0, "beta": 90.0, "gamma": 90.0}, "bulk_modulus_at_fixed_shape_and_sites_GPa": 98, "unstrained_gap_on_its_own_denser_mesh_eV": 0.78}, "structures_r2SCAN": {"about": "The atoms are those nearest the guest, in Å from it, with z along the fault's normal.", "cell_ang": [[11.54, -6.663, 0.0], [0.0, 13.325, 0.0], [0.0, 0.0, 37.723]], "at_a_height_of_-1.19_ang": ["As 0.000 0.000 0.000", "Si 0.000 -2.289 -0.799", "Si 1.983 1.144 -0.800", "Si -1.982 1.144 -0.800", "Si 0.000 -0.001 2.439", "Si 1.918 1.107 -3.152", "Si 0.000 -2.214 -3.152", "Si -1.918 1.107 -3.152", "Si 1.917 3.350 0.015", "Si 3.860 -0.015 0.015", "Si -1.943 -3.336 0.015", "Si 1.943 -3.336 0.015", "Si -3.860 -0.015 0.015", "Si -1.917 3.350 0.015", "Si -1.940 1.120 3.159", "Si 1.941 1.120 3.159", "Si 0.000 -2.241 3.159"], "at_the_reference": ["As 0.000 0.000 0.000", "Si 0.000 0.000 2.424", "Si -0.001 -2.289 -0.802", "Si 1.982 1.145 -0.802", "Si -1.983 1.145 -0.802", "Si 1.917 1.108 -3.153", "Si 0.000 -2.215 -3.154", "Si -1.919 1.108 -3.154", "Si 1.939 -1.120 3.142", "Si 0.000 2.239 3.141", "Si 3.859 -0.014 0.013", "Si -1.940 -1.121 3.142", "Si 1.940 -3.335 0.013", "Si -3.859 -0.013 0.013", "Si -1.918 3.349 0.013", "Si 1.918 3.349 0.013", "Si -1.941 -3.336 0.014"]}, "notes_on_the_results": {"doubts": ["In HSE06 a structure had a closed gap at its one k-point."]}, "run_times": ["r²SCAN relaxation of the perfect crystal, in VASP (2 atoms): 40 s on 16 vCPUs (AMD EPYC).", "r²SCAN relaxation of a fault, with single points of it and of the perfect crystal, in VASP (24 atoms): 175 s on 32 vCPUs (Intel Xeon).", "a search of a guest's sites and forms on the learned potential PET-MAD (288 atoms): 147 s on 16 vCPUs (AMD EPYC).", "r²SCAN runs of the wide cell without a guest, in VASP, 2 runs (288 atoms): 2,644 to 7,131 s each on 32 vCPUs (AMD EPYC).", "r²SCAN relaxation and single point of a guest at one site, in VASP, 6 runs (288 atoms): 9,918 to 17,839 s each on 32 vCPUs (AMD EPYC, Intel Xeon).", "HSE06 single points on r²SCAN's structures, in VASP, 3 runs (288 atoms): 3,397 to 3,818 s each on 32 vCPUs (AMD EPYC).", "PBEsol search for the perfect crystal's volume, in VASP (2 atoms): 10 s on 16 vCPUs (Intel Xeon).", "PBEsol single points on r²SCAN's structures, in VASP, 3 runs (288 atoms): 5,722 to 7,036 s each on 32 vCPUs (AMD EPYC, Intel Xeon)."]}